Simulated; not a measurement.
{"subject": "Segregation of O to the (11-24)[1-100] symmetric tilt boundary of Ru (hcp)", "series": ["Guests at the (11-24)[1-100] symmetric tilt boundary of Ru (hcp), in which the guest changes", "O at the grain boundaries of Ru (hcp), in which the boundary changes", "O at the (11-24)[1-100] symmetric tilt boundary of hcp metals, in which the host changes"], "method": "Plane-wave PAW r²SCAN, at a cutoff of 540 eV, with no spin–orbit coupling, zero-point energy or entropy. The periodic cell has 120 sites and one guest for every 0.65 nm² of the boundary, 8.3 Å from its images. Its size is fixed, and its second boundary, whose atoms are held, is 12.9 Å away. The learned potential PET-MAD proposed forms at the boundary from 115 starts. r²SCAN relaxed 18 of those forms, mostly the likeliest to be lowest. The perfect crystal, in a cell of 96 sites, was searched likewise. The starts had the guest both on sites and in holes, and an atom that it replaces goes to the perfect crystal. A guest beside a vacancy wasn't tried, and a large one may lie lower there. Relaxations ran to 0.015 eV/Å, looser than the program's default, on 6 k-points with a Gaussian smearing of 0.25 eV. Each energy is a single point on 34 k-points, at a smearing of 0.15 eV, with a search for lower electronic states, extrapolated to no smearing. In those the program solves a few k-points and interpolates to the rest, which isn't its default, and the search's trials take a coarser mesh. The other cells' meshes are about as dense. The other methods are such single points on r²SCAN's lowest structures, scaled to their own volume of Ru: PBEsol (510 eV, lengths × 0.9954) and RPBE (510 eV, lengths × 1.0116). Neighbours are an element's atoms up to 1.25 times as far as its nearest. A segregation energy is a form's energy less that of the guest's lowest form in the perfect crystal, so a negative one means that the boundary binds it. Whether the guest would dissolve or precipitate isn't tested.", "known_errors": "In our tests on 14 cases in metals, twice the area moved the lowest segregation energy by 0.04 eV on average (6% of the mean size, and at most 0.20 eV), and the change in the work of separation by 0.05 eV on average (5% of the mean size, and at most 0.39 eV). Harder searches on other potentials found a form over 0.05 eV lower, in the bulk or at the boundary, in none of 40 random cases, and on the faces in 1 of 40.", "lab_check": "This sort missed its lab check, of segregation energies in metals. Differences between guests' enthalpies in one metal were off by 0.43 eV, or 139% of their measured size. The median of three of our higher-energy boundaries stood for a polycrystal. Ours is the lowest site's energy at 0 K, while a measurement is made hot, and averages over many sites.", "clean_boundary": {"method": "r²SCAN", "crystal": "hcp", "disorientation_deg": 76.47, "energy_J_m2": 1.985, "excess_volume_A": 0.33, "work_of_separation_J_m2": 5.03, "roomiest_hole_radius_A": 2.19, "roomiest_hole_radius_in_the_bulk_A": 1.89, "repeat_in_coincidence_cells": 1, "found_by": "A search of 1,062 trials on interatomic potentials, ranked by the learned PET-MAD, varied the grains' slide, the boundary's number of atoms and its repeat, at the crystal's composition. r²SCAN relaxed the lowest candidates, and this is the lowest of those that ended soundly, or the simplest that ties with it."}, "in_the_perfect_crystal": [{"form": "interstitial", "r²SCAN": {"nearest_site_of_the_clean_cell_A": 1.49, "guest_to_neighbours_A": {"Ru": [1.87, 1.9, 1.91, 1.91]}, "guest_Voronoi_volume_A3": 9.8, "largest_move_of_the_host_A": 0.38, "guest_Bader_charge_e": -0.98}}, {"form": "in place of Ru", "r²SCAN": {"site_without_the_guest": {"neighbours": "12 Ru at a mean 2.67 Å", "Voronoi_volume_A3": 13.5}, "guest_off_that_site_A": 1.0, "guest_to_neighbours_A": {"Ru": [1.97, 1.97, 1.97]}, "guest_Voronoi_volume_A3": 13.0, "largest_move_of_the_host_A": 0.05, "guest_Bader_charge_e": -0.89, "above_the_lowest_eV": 0.29}}], "at_the_boundary": [{"form": "interstitial, on the plane", "such_places_per_nm2": 6.2, "r²SCAN": {"nearest_site_of_the_clean_cell_A": 1.69, "guest_to_neighbours_A": {"Ru": [1.94, 2.07, 2.07, 2.16, 2.16]}, "guest_Voronoi_volume_A3": 10.8, "largest_move_of_the_host_A": 0.26, "guest_Bader_charge_e": -0.99, "segregation_energy_eV": -1.96}}, {"form": "interstitial, on the plane", "such_places_per_nm2": 6.2, "r²SCAN": {"nearest_site_of_the_clean_cell_A": 1.56, "guest_to_neighbours_A": {"Ru": [2.02, 2.07, 2.07, 2.18, 2.18]}, "guest_Voronoi_volume_A3": 11.3, "largest_move_of_the_host_A": 0.51, "guest_Bader_charge_e": -1.01, "segregation_energy_eV": -1.72}}, {"form": "in place of Ru, 0.8 Å from the plane", "such_places_per_nm2": 12.4, "r²SCAN": {"site_without_the_guest": {"neighbours": "10 Ru at a mean 2.63 Å", "Voronoi_volume_A3": 14.0}, "guest_off_that_site_A": 1.04, "guest_to_neighbours_A": {"Ru": [1.95, 2.04, 2.14, 2.18]}, "guest_Voronoi_volume_A3": 12.6, "largest_move_of_the_host_A": 0.24, "guest_Bader_charge_e": -0.95, "segregation_energy_eV": -1.42}}, {"form": "interstitial, on the plane", "such_places_per_nm2": 6.2, "r²SCAN": {"nearest_site_of_the_clean_cell_A": 1.99, "guest_to_neighbours_A": {"Ru": [2.07, 2.07, 2.08, 2.24, 2.25]}, "guest_Voronoi_volume_A3": 10.1, "largest_move_of_the_host_A": 0.12, "guest_Bader_charge_e": -0.98, "segregation_energy_eV": -1.35}}, {"form": "interstitial, on the plane", "such_places_per_nm2": 6.2, "r²SCAN": {"nearest_site_of_the_clean_cell_A": 2.06, "guest_to_neighbours_A": {"Ru": [2.13, 2.13, 2.13, 2.2, 2.2, 2.52, 2.53]}, "guest_Voronoi_volume_A3": 10.2, "largest_move_of_the_host_A": 0.09, "guest_Bader_charge_e": -0.98, "segregation_energy_eV": -1.33}}, {"form": "interstitial, 0.9 Å from the plane", "such_places_per_nm2": 12.4, "r²SCAN": {"nearest_site_of_the_clean_cell_A": 1.88, "guest_to_neighbours_A": {"Ru": [2.0, 2.01, 2.03, 2.11, 2.11]}, "guest_Voronoi_volume_A3": 10.2, "largest_move_of_the_host_A": 0.18, "guest_Bader_charge_e": -1.01, "segregation_energy_eV": -1.05}}, {"form": "interstitial, 1.2 Å from the plane", "such_places_per_nm2": 12.4, "r²SCAN": {"nearest_site_of_the_clean_cell_A": 1.53, "guest_to_neighbours_A": {"Ru": [1.93, 1.94, 1.94, 1.95]}, "guest_Voronoi_volume_A3": 10.6, "largest_move_of_the_host_A": 0.4, "guest_Bader_charge_e": -0.98, "segregation_energy_eV": -1.0}}, {"form": "interstitial, 2.8 Å from the plane", "such_places_per_nm2": 12.4, "r²SCAN": {"nearest_site_of_the_clean_cell_A": 1.24, "guest_to_neighbours_A": {"Ru": [1.94, 1.95, 1.95, 1.95]}, "guest_Voronoi_volume_A3": 10.2, "largest_move_of_the_host_A": 0.74, "guest_Bader_charge_e": -0.97, "segregation_energy_eV": -0.84}}, {"form": "interstitial, 1.2 Å from the plane", "such_places_per_nm2": 12.4, "r²SCAN": {"nearest_site_of_the_clean_cell_A": 1.55, "guest_to_neighbours_A": {"Ru": [1.9, 1.94, 1.97, 1.97]}, "guest_Voronoi_volume_A3": 10.9, "largest_move_of_the_host_A": 0.4, "guest_Bader_charge_e": -1.0, "segregation_energy_eV": -0.78}}, {"form": "near a site of Ru, whose atom it has pushed into a hole, 2.6 Å from the plane", "such_places_per_nm2": 12.4, "r²SCAN": {"site_without_the_guest": {"neighbours": "11 Ru at a mean 2.68 Å", "Voronoi_volume_A3": 14.6}, "guest_off_that_site_A": 0.95, "guest_to_neighbours_A": {"Ru": [1.99, 2.01, 2.02, 2.18]}, "guest_Voronoi_volume_A3": 11.3, "largest_move_of_the_host_but_for_the_pushed_atom_A": 0.33, "guest_Bader_charge_e": -0.96, "segregation_energy_eV": -0.61}}, {"form": "near a site of Ru, whose atom it has pushed into a hole, 2.0 Å from the plane", "such_places_per_nm2": 12.4, "r²SCAN": {"site_without_the_guest": {"neighbours": "11 Ru at a mean 2.68 Å", "Voronoi_volume_A3": 14.6}, "guest_off_that_site_A": 0.81, "guest_to_neighbours_A": {"Ru": [1.98, 2.0, 2.06, 2.08]}, "guest_Voronoi_volume_A3": 11.4, "largest_move_of_the_host_but_for_the_pushed_atom_A": 0.35, "guest_Bader_charge_e": -0.96, "segregation_energy_eV": -0.53}}, {"form": "interstitial, 3.0 Å from the plane", "such_places_per_nm2": 12.4, "r²SCAN": {"nearest_site_of_the_clean_cell_A": 1.57, "guest_to_neighbours_A": {"Ru": [1.92, 1.94, 1.95, 1.96]}, "guest_Voronoi_volume_A3": 10.1, "largest_move_of_the_host_A": 0.47, "guest_Bader_charge_e": -0.98, "segregation_energy_eV": -0.53}}, {"form": "interstitial, 1.1 Å from the plane", "such_places_per_nm2": 12.4, "r²SCAN": {"nearest_site_of_the_clean_cell_A": 1.28, "guest_to_neighbours_A": {"Ru": [1.91, 2.06, 2.08, 2.1, 2.19]}, "guest_Voronoi_volume_A3": 10.5, "largest_move_of_the_host_A": 0.73, "guest_Bader_charge_e": -1.01, "segregation_energy_eV": -0.52}}, {"form": "interstitial, 2.8 Å from the plane", "such_places_per_nm2": 12.4, "r²SCAN": {"nearest_site_of_the_clean_cell_A": 1.14, "guest_to_neighbours_A": {"Ru": [1.96, 2.06, 2.09, 2.12, 2.13]}, "guest_Voronoi_volume_A3": 10.0, "largest_move_of_the_host_A": 0.84, "guest_Bader_charge_e": -0.99, "segregation_energy_eV": -0.5}}, {"form": "interstitial, 1.8 Å from the plane", "such_places_per_nm2": 12.4, "r²SCAN": {"nearest_site_of_the_clean_cell_A": 0.91, "guest_to_neighbours_A": {"Ru": [1.98, 2.0, 2.01, 2.03]}, "guest_Voronoi_volume_A3": 11.3, "largest_move_of_the_host_A": 1.22, "guest_Bader_charge_e": -0.97, "segregation_energy_eV": -0.34}}, {"form": "in place of Ru, 1.3 Å from the plane", "such_places_per_nm2": 12.4, "r²SCAN": {"site_without_the_guest": {"neighbours": "11 Ru at a mean 2.68 Å", "Voronoi_volume_A3": 14.6}, "guest_off_that_site_A": 1.01, "guest_to_neighbours_A": {"Ru": [1.97, 1.98, 2.03]}, "guest_Voronoi_volume_A3": 14.3, "largest_move_of_the_host_A": 0.15, "guest_Bader_charge_e": -0.9, "segregation_energy_eV": -0.27}}], "lowest_form": {"segregation_energy_eV": {"r²SCAN": -1.96, "PBEsol": -2.09, "RPBE": -1.83}, "agreement": "The methods agree on the sign. In r²SCAN, PBEsol and RPBE the boundary binds the guest. They span 0.26 eV, or 12% of the largest."}, "cohesion": {"method": "The cell is parted at the weakest cut that was found for the clean boundary (others may be as weak) by 13 Å of vacuum, with a dipole correction, and relaxed. The change in the work of separation is the guest's energy on the faces less that in its lowest form at the boundary (Rice and Wang's measure), so a positive one strengthens it and a negative one embrittles it. This is ideal brittle parting, with no plasticity, and it matters only as far as the guest gathers there. r²SCAN relaxed 10 of the potential's forms on the faces.", "lab_check": "This sort passed its lab check, of the sign of a guest's effect on cohesion in metals. Most of those measurements are loose, and the size of the change is unchecked.", "doubts": ["Some of these results are doubtful; see the notes after them."], "with_the_guest_in_its_lowest_form_on_or_just_under_either_face": {"form": "added, 0.9 Å beyond the outermost plane of a face", "r²SCAN": {"guest_to_neighbours_A": {"Ru": [2.02, 2.03, 2.06]}, "largest_move_of_the_host_A": 0.15, "guest_Bader_charge_e": -0.94, "change_in_work_function_eV": 0.26, "segregation_energy_eV": -4.13}, "change_in_work_of_separation_eV_per_guest": {"r²SCAN": -2.17, "PBEsol": -2.29, "RPBE": -2.33}, "at_this_coverage": {"r²SCAN": {"J_m2": -0.54, "percent_of_the_clean_work": -10.7}}, "agreement": "The methods agree on the sign. In r²SCAN, PBEsol and RPBE it lowers the work of separation of the boundary. They span 0.16 eV, or 7% of the largest."}, "with_the_guest_left_where_that_cut_finds_it": {"form": "added, 0.9 Å beyond the outermost plane of a face", "r²SCAN": {"guest_to_neighbours_A": {"Ru": [2.02, 2.03, 2.06]}, "largest_move_of_the_host_A": 0.14, "guest_Bader_charge_e": -0.94, "change_in_work_function_eV": 0.25, "segregation_energy_eV": -4.11}, "change_in_work_of_separation_eV_per_guest": {"r²SCAN": -2.15, "PBEsol": -2.29, "RPBE": -2.33}, "at_this_coverage": {"r²SCAN": {"J_m2": -0.53, "percent_of_the_clean_work": -10.6}}, "agreement": "The methods agree on the sign. In r²SCAN, PBEsol and RPBE it lowers the work of this parting, which isn't the easiest. They span 0.18 eV, or 8% of the largest."}, "notes_on_the_results": {"doubts": ["In r²SCAN, on the faces, the cell without the guest is magnetic, which may be an artefact."]}}, "structure": {"about": "The lowest form at the boundary, relaxed in r²SCAN, in Å, from the guest outwards. The boundary is normal to z.", "cell": [[4.684, -6.886, 0.0], [4.684, 6.886, 0.0], [0.0, 0.0, 25.767]], "atoms": "O 0.00 0.00 0.00; Ru 0.77 1.79 0.00; Ru 0.74 -0.55 -1.85; Ru 0.74 -0.55 1.85; Ru -1.70 0.57 1.20; Ru -1.70 0.57 -1.20; Ru 2.30 -1.96 0.00; Ru -2.48 -1.93 0.00; Ru -0.10 -2.94 1.16; Ru -0.10 -2.95 -1.16; Ru -0.06 1.87 -2.70; Ru -0.05 1.88 2.70; Ru 3.06 0.54 -1.16; Ru 3.07 0.54 1.16; Ru -1.67 -1.59 2.64; Ru -1.67 -1.60 -2.64; Ru 2.24 2.96 -1.82; Ru 2.25 2.96 1.82; Ru -0.08 3.99 -1.19; Ru -0.08 3.99 1.19; Ru -2.44 2.97 1.82; Ru -2.45 2.97 -1.81; Ru 2.22 0.80 -3.57; Ru 2.22 0.81 3.57; Ru 3.00 -1.57 -2.65; Ru 3.01 -1.57 2.65; Ru -0.08 -0.27 -4.35; Ru -0.08 -0.27 4.36; Ru -3.97 -0.47 1.81; Ru -3.97 -0.48 -1.81; Ru -2.47 0.79 3.59; Ru -2.47 0.79 -3.59; Ru 0.73 -2.63 -3.56; Ru 0.73 -2.63 3.57; Ru 0.74 -5.37 0.00; Ru 0.73 4.25 -3.58; Ru 0.73 4.25 3.58; Ru -1.66 3.18 -4.36; Ru -1.65 3.18 4.36; Ru 0.69 2.12 -5.21; Ru 0.69 2.13 5.21; Ru -0.05 -5.02 2.65; Ru -0.05 -5.03 -2.65; Ru 2.26 -1.31 -5.21; Ru 2.26 -1.31 5.21; Ru -2.41 -1.32 5.21; Ru -2.42 -1.32 -5.21; Ru -1.64 -3.70 -4.38; Ru -1.64 -3.69 4.38; Ru -1.65 1.06 -6.03; Ru -1.64 1.06 6.04; Ru -0.09 -2.39 -6.03; Ru -0.08 -2.38 6.03; Ru 3.04 1.05 -6.02; Ru 3.04 1.06 6.03; Ru 0.70 0.01 -6.89; Ru 0.70 0.01 6.89; Ru 0.69 -4.76 5.21; Ru 0.69 -4.77 -5.21; Ru -0.09 4.50 -6.03; Ru -0.09 4.50 6.03; Ru -0.09 6.62 -4.36; Ru -0.08 6.63 4.36; Ru -3.98 0.00 6.89; Ru -3.98 0.00 -6.89; Ru -1.66 -1.07 -7.71; Ru -1.66 -1.07 7.71; Ru 2.25 -3.44 -6.89; Ru 2.25 -3.44 6.89; Ru 2.25 3.45 -6.89; Ru 2.25 3.45 6.89; Ru -0.08 2.38 -7.71; Ru -0.08 2.38 7.71; Ru 3.03 -1.07 -7.71; Ru 3.03 -1.07 7.71; Ru 0.69 -2.12 -8.56; Ru 0.69 -2.12 8.56; Ru -0.08 -4.51 -7.71; Ru -0.08 -4.51 7.71; Ru 2.25 1.32 -8.56; Ru 2.26 1.32 8.56; Ru -2.43 1.32 -8.56; Ru -2.43 1.32 8.56; Ru -0.13 0.26 -9.33; Ru -0.13 0.26 9.33; Ru 0.69 4.76 -8.55; Ru 0.69 4.76 8.55; Ru -1.61 -3.18 -9.33; Ru -1.61 -3.18 9.33; Ru -1.61 3.70 -9.33; Ru -1.61 3.70 9.33; Ru 2.28 -0.80 -10.27; Ru 2.28 -0.80 10.27; Ru -2.40 -0.80 -10.27; Ru -2.40 -0.80 10.27; Ru 0.66 2.64 -10.27; Ru 0.66 2.64 10.27; Ru 0.66 -4.24 -10.27; Ru 0.66 -4.24 10.27; Ru -0.11 -1.91 -11.10; Ru -0.11 -1.91 11.10; Ru -1.63 1.54 -11.10; Ru -1.63 1.54 11.10; Ru -0.13 -6.63 -9.33; Ru -0.13 -6.63 9.33; Ru 3.05 1.54 -11.10; Ru 3.05 1.54 11.10; Ru 0.69 0.52 -11.72; Ru 0.69 0.52 11.72; Ru -0.11 4.98 -11.10; Ru -0.11 4.98 11.10; Ru 2.25 -2.93 -11.72; Ru 2.25 -2.93 11.72; Ru -2.43 -2.93 -11.72; Ru -2.43 -2.93 11.72; Ru -3.99 0.52 -11.72; Ru -3.99 0.52 11.72; Ru -1.64 -0.47 -12.88; Ru -0.10 2.97 -12.88; Ru 3.04 -0.47 -12.88; Ru -0.10 -3.92 -12.88"}, "run_times": ["relaxations with the learned potential PET-MAD, which propose the guest's sites, 3 runs (96 to 120 atoms): 138 to 380 s each on 16 vCPUs (AMD EPYC).", "r²SCAN relaxation, 30 runs (96 to 121 atoms): 108 to 1,225 s each on 8 vCPUs (AMD EPYC, Intel Xeon).", "r²SCAN single point, with a search for lower electronic states, in the DFT code, 2 runs (96 to 120 atoms): 428 to 1,078 s each on 16 vCPUs (AMD EPYC).", "r²SCAN single point, with a search for lower electronic states, in the DFT code, 22 runs (96 to 121 atoms): 32 to 386 s each on one H200.", "PBEsol stresses of the perfect crystal, for its lattice, in the DFT code (2 atoms): 13 s on 16 vCPUs (AMD EPYC).", "PBEsol single point, with a search for lower electronic states, in the DFT code, 2 runs (96 to 97 atoms): 361 to 461 s each on 8 vCPUs (AMD EPYC).", "RPBE stresses of the perfect crystal, for its lattice, in the DFT code (2 atoms): 13 s on 16 vCPUs (AMD EPYC).", "RPBE single point, with a search for lower electronic states, in the DFT code, 2 runs (96 to 97 atoms): 391 to 618 s each on 8 vCPUs (AMD EPYC).", "PBEsol single point, with a search for lower electronic states, in the DFT code, 5 runs (120 to 121 atoms): 28 to 48 s each on one H200.", "RPBE single point, with a search for lower electronic states, in the DFT code, 5 runs (120 to 121 atoms): 29 to 69 s each on one H200.", "r²SCAN relaxation, 13 runs (120 to 121 atoms): 27 to 93 s each on one H200."]}